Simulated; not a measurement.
{"formula": "CeHO", "space_group": "P4/nmm", "property": "band gap", "method": {"name": "HSE06, without phonons or spin–orbit coupling", "program": "dft", "known_error": "We have no test on such magnets, and in our tests on 44 magnetic insulators of 3d metals HSE06 missed the measured gap by 0.7 eV on average."}, "notes": ["The least direct gap is taken within one spin.", "The remaining notes are on the crystal's structure and ground state.", "r²SCAN leaves the 4f electron of trivalent Ce at the Fermi level, which can make an insulator a metal. A partly filled 4f shell has several states in r²SCAN, and a calculation can end in one that is up to 0.1 eV per atom above the lowest.", "Without a U, r²SCAN can turn an insulating oxide or halide with moments into a metal.", "r²SCAN can give a metal moments that are too large, or that the real one lacks, and can choose the wrong order."], "caution": "The crystal's structure or ground state is in some doubt; see the notes after the results.", "values": {"band_gap_eV": 2.02, "gap_type": "between opposite spins", "valence_top_at": "M", "conduction_bottom_at": "Γ", "least_direct_gap_eV": 2.18, "least_direct_gap_at": "Γ"}, "structure": {"origin_choice": 2, "cell": {"a": 7.94, "c": 5.591}, "sites": [["Ce", "2a", 0.75, 0.25, 0], ["Ce", "2c", 0.25, 0.25, 0.0574], ["Ce", "4e", 0, 0, 0.5], ["O", "8i", 0.25, 0.5143, 0.2605], ["H", "8i", 0.25, 0.0186, 0.7598]], "relaxed_in": "r²SCAN", "starting_structure": "a guess, made by putting other elements into another crystal's structure, and relaxing or resizing it with learned potentials"}, "ground_state": {"method": "r²SCAN", "program": "dft", "energy_above_hull_meV_per_atom": 0, "band_gap_eV": 0.0, "magnetic_order": "ferromagnetic", "kind_of_order_is_decided_in_this_method": false}, "notes_on_the_results": {"notes": ["The valence top is in the majority spin, and the conduction bottom in the other.", "The structure was relaxed as a metal's, since r²SCAN leaves it no gap.", "The remaining notes are on the crystal's structure and ground state.", "The magnetic order is undecided, since the lowest states are too close to rank with confidence."]}, "run_times": {"this_property": ["HSE06 single point with band energies (24 atoms, 54 k-points, bands at 9 k-points, spin-polarised): 2.0 h on 16 vCPUs (Intel Xeon)."]}}